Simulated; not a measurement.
{"material": "P-4m2 InGaP₂(100) [zincblende (110)] on Pbam Pb₃O₄(100)", "family": "junctions of semiconductors and insulators", "design": {"substrate": "Pb3O4", "film": "InGaP2", "fit": 1}, "method": "One abrupt interface between two stoichiometric slabs in vacuum, at 0 K, with the film strained to the substrate. Indices are on the axes of each space group's standard setting. Each crystal was relaxed beforehand in r²SCAN+rVV10 in VASP. The learned potential PET-MAD ranked its faces and endings, and with D3 chose the arrangement, and but for magnetic metals and some other magnets set the film's thinning and inner displacements and each slab's far face, which DFT holds as they are. r²SCAN+rVV10 in our DFT code (PAW, 480 eV, dipole correction) relaxed up to 6 Å on each side of the interface, and the same atoms of each slab alone, for up to three pairs of endings. The values are those of the pair with the highest work of separation less the cost of its two cuts, which is the potential's less what the bare slabs gain in DFT. Band edges are those of the unstrained bulk crystals in HSE06, plus any spin–orbit shift from r²SCAN in VASP, lined up by the atoms' potentials in each slab's middle, and followed to the interface along any field there.", "check_against_measurements": {"summary": "The valence offsets were compared with published measurements on 103 pairs, whatever face was measured, and the conduction offsets on 40, many of them derived from measured gaps. They were 0.91 and 0.93 eV off (root mean square). Half of the valence offsets were within 0.38 eV, but 19 missed by over 1 eV, and the worst by 3.9 eV. Sorted afterwards, those with a face that is said to be made neutral by a partly filled plane, or with a warning of a field, did no better than predicting no change, and those with a gap of over 6 eV were about 1.2 eV off. The work and the dipole are unchecked. About a fifth of the library was added after this comparison: most of its magnets, ordered alloys and semimetals, every crystal of over 24 atoms, and those with Pr, Nd or a noble gas.", "properties": {"valence offset": {"bar": "missed, with a mean error in a change of 0.92 eV, against a bar of 0.35 and 1.76 for predicting no change", "least_change_taken_as_resolved": "0.95 eV"}, "conduction offset": {"bar": "missed, with a mean error in a change of 0.70 eV, against a bar of 0.35 and 1.42 for predicting no change", "least_change_taken_as_resolved": "0.95 eV"}}}, "warnings": ["Under this face, InGaP₂'s ordered cell has planes with unlike shares of In and Ga, where a random alloy's are alike. So its bare levels and the values belong to this ordering and ending, and needn't be the alloy's.", "InGaP₂ is a small ordered cell, which stands for a crystal whose mixed atoms are usually disordered. Its gap and band edges may differ from a random one's by a few tenths of an eV.", "Nothing tests how far the two crystals would react in time, or whether this interface could be grown. Other faces, endings or oxygen contents can give very different values."], "caution": "Some of these results are doubtful; see the notes after them.", "substrate": {"formula": "Pb3O4", "space_group": "Pbam", "lattice_lengths_A": [6.808, 9.883, 3.439], "face": "(100)", "cells_in_the_ending": 1, "outer_planes_before_relaxing": "O₂, Pb₃ at 1.1 Å, O₂ at 2.2 Å", "on_the_relaxed_bare_face": "each element's outermost atom lies at a depth of 0.0 Å for O and 0.9 Å for Pb", "hse06_gap_eV": 1.74, "r2scan_rvv10_gap_without_spin_orbit_coupling_eV": 1.23, "spin_orbit_coupling_included": true, "bare_ionisation_energy_eV": 6.45, "bare_electron_affinity_eV": 4.7}, "film": {"formula": "InGaP2", "space_group": "P-4m2", "lattice_lengths_A": [3.985, 3.985, 5.709], "face": "(100)", "cells_in_the_ending": 1, "outer_planes_before_relaxing": "GaP, InP at 2.0 Å", "on_the_relaxed_bare_face": "each element's outermost atom lies at a depth of 0.0 Å for P, 0.7 Å for Ga and 2.1 Å for In", "note": "The lattice lengths are the unstrained crystal's, and the bare levels the strained film's.", "hse06_gap_eV": 1.78, "r2scan_rvv10_gap_without_spin_orbit_coupling_eV": 1.39, "spin_orbit_coupling_included": true, "bare_ionisation_energy_eV": 5.75, "bare_electron_affinity_eV": 3.97}, "fit": "3 cells of InGaP₂(100) on 2 of Pb₃O₄(100), with [011] along [001], in 68.0 Å² and 170 atoms; the film is strained by +1.0% and −1.4% in the plane and +0.4% along its normal", "values": {"valence_offset_eV": 0.64, "conduction_offset_eV": 0.68, "work_of_separation_J_per_m2": 1.49, "shortest_distance_across_A": 1.57, "interface_dipole_eV": -0.05, "alignment": "staggered (type II), with the lower conduction edge in Pb₃O₄ and the higher valence edge in InGaP₂"}, "standard_errors": {}, "definitions": {"valence_offset_eV": "The film's valence edge less the substrate's.", "conduction_offset_eV": "The film's conduction edge less the substrate's.", "work_of_separation_J_per_m2": "The energy to part the interface into two relaxed slabs, with the film still strained.", "shortest_distance_across_A": "The shortest distance between an atom of the substrate and one of the film.", "interface_dipole_eV": "How far joining raises the film's levels against the substrate's, from where a common vacuum level puts them."}, "search": ["the learned potential PET-MAD, with D3's dispersion, relaxed 32 placings of 2 pairs of endings, and has a work of separation of 1.58 J/m² for this one", "Pb₃O₄ ends, before relaxing and in one cell of its face, in O₂, Pb₃ at 1.1 Å, O₂ at 2.2 Å", "InGaP₂ ends, before relaxing and in one cell of its face, in GaP, InP at 2.0 Å", "InGaP₂'s indices are on its ordered cell's axes, and its (100) is the (110) face of its parent zincblende"], "other_endings": ["in the same DFT with InGaP₂ ending in InP, GaP at 2.0 Å, which ranks 0.06 J/m² behind: valence offset +0.53 eV, conduction offset +0.57 eV, dipole −0.51 eV and work of separation 1.43 J/m², with a bare ionisation energy of 5.40 eV for InGaP₂ and P–O nearest across (its joined cell's furthest atom, of O, moved 1.51 Å; less sure, for a rearranged joined cell and the start of a reaction or of mixing)"], "bonding": "shortest distance across 1.57 Å (P–O, the film's atom first); contacts within 1.17 times their covalent radii and 0.7 Å of both atoms' shortest: P–O 2.9 per nm² at 1.57–1.61 Å, Ga–O 2.9 per nm² at 1.83–1.86 Å", "structure": {"cell_A": [[6.878, 0.0, 0.0], [0.0, 9.883, 0.0], [0.0, 0.0, 60.48]], "symbols": "O O Pb Pb Pb O O O O Pb Pb Pb O O O O Pb Pb Pb O O O O Pb Pb Pb O O O O Pb Pb Pb O O O O Pb Pb Pb O O O O Pb Pb Pb O O O O Pb Pb Pb O O O O Pb Pb Pb O O O O Pb Pb Pb O O O O Pb Pb Pb O O O O Pb Pb Pb O O O O Pb Pb Pb O O O O Pb Pb Pb O O In P Ga P In P Ga P In P Ga P In P Ga P In P Ga P In P Ga P In P Ga P In P Ga P In P Ga P In P Ga P In P Ga P In P Ga P In P Ga P In P Ga P In P Ga P In P Ga P In P Ga P In P Ga P", "substrate_atoms": 98, "positions_from_the_learned_potential_A": [[1.72, 1.01, 6.75], [0.0, 8.01, 6.79], [1.72, 3.1, 7.8], [0.0, 0.05, 7.67], [1.72, 6.94, 7.77], [0.0, 1.98, 8.81], [1.72, 8.99, 8.85], [1.72, 4.05, 10.05], [6.88, 6.85, 10.13], [1.72, 1.83, 11.13], [0.0, 4.95, 11.16], [1.72, 8.05, 11.17], [0.0, 3.03, 12.16], [1.72, 5.83, 12.26], [1.72, 0.89, 13.45], [0.0, 7.97, 13.55], [1.72, 3.09, 14.51], [0.0, 0.0, 14.56], [1.72, 6.79, 14.61], [0.0, 1.91, 15.57], [1.72, 8.99, 15.67], [1.72, 4.05, 16.85], [0.0, 6.85, 16.95], [1.72, 1.85, 17.91], [0.0, 4.94, 17.96], [1.72, 8.04, 18.01], [0.0, 3.03, 18.97], [1.72, 5.83, 19.07], [1.72, 0.89, 20.26], [0.0, 7.97, 20.36], [1.72, 3.09, 21.31], [0.0, 0.0, 21.37], [1.72, 6.79, 21.42], [0.0, 1.91, 22.38], [1.72, 8.99, 22.47], [1.72, 4.05, 23.66], [0.0, 6.85, 23.76], [1.74, 1.84, 25.57], [0.01, 4.92, 24.69], [1.72, 8.07, 24.69], [6.7, 3.04, 25.77], [1.7, 5.75, 25.85], [1.61, 1.87, 27.74], [6.84, 7.75, 27.39], [2.0, 3.14, 29.42], [6.84, 9.83, 28.74], [1.69, 6.49, 28.0], [0.65, 1.77, 30.39], [1.5, 8.18, 30.04], [5.16, 1.01, 6.75], [3.44, 8.01, 6.79], [5.16, 3.1, 7.8], [3.44, 0.05, 7.67], [5.16, 6.94, 7.77], [3.44, 1.98, 8.81], [5.16, 8.99, 8.85], [5.16, 4.05, 10.05], [3.44, 6.85, 10.13], [5.16, 1.83, 11.13], [3.44, 4.95, 11.16], [5.16, 8.05, 11.17], [3.44, 3.03, 12.16], [5.16, 5.83, 12.26], [5.16, 0.89, 13.45], [3.44, 7.97, 13.55], [5.16, 3.09, 14.51], [3.44, 0.0, 14.56], [5.16, 6.79, 14.61], [3.44, 1.91, 15.57], [5.16, 8.99, 15.67], [5.16, 4.05, 16.85], [3.44, 6.85, 16.95], [5.16, 1.85, 17.91], [3.44, 4.94, 17.96], [5.16, 8.04, 18.01], [3.44, 3.03, 18.97], [5.16, 5.83, 19.07], [5.16, 0.89, 20.26], [3.44, 7.97, 20.36], [5.16, 3.09, 21.31], [3.44, 0.0, 21.37], [5.16, 6.79, 21.42], [3.44, 1.91, 22.38], [5.16, 8.99, 22.47], [5.16, 4.05, 23.66], [3.44, 6.85, 23.76], [5.15, 1.79, 24.37], [3.43, 4.93, 24.73], [5.16, 7.96, 24.97], [3.64, 3.1, 25.87], [5.18, 5.76, 25.87], [5.13, 0.84, 27.27], [3.44, 7.71, 27.21], [5.26, 3.0, 27.56], [3.36, 9.76, 28.33], [5.13, 6.63, 28.3], [3.86, 1.87, 30.05], [4.94, 8.62, 29.8], [5.03, 5.85, 53.17], [2.78, 4.98, 53.73], [1.9, 5.62, 51.6], [6.58, 4.72, 51.58], [5.35, 5.63, 49.54], [2.94, 4.87, 49.57], [1.91, 5.61, 47.56], [6.59, 4.7, 47.56], [5.36, 5.62, 45.56], [2.96, 4.86, 45.56], [1.91, 5.61, 43.56], [6.59, 4.7, 43.56], [5.36, 5.62, 41.56], [2.96, 4.86, 41.56], [1.91, 5.61, 39.56], [6.59, 4.7, 39.56], [5.36, 5.62, 37.56], [2.96, 4.86, 37.56], [1.89, 5.63, 35.61], [6.57, 4.74, 35.53], [5.38, 5.63, 33.45], [2.99, 4.81, 33.68], [1.62, 5.68, 32.04], [6.49, 4.82, 31.33], [0.45, 9.15, 53.17], [5.08, 8.27, 53.73], [4.2, 8.91, 51.6], [1.99, 8.01, 51.58], [0.76, 8.92, 49.54], [5.23, 8.16, 49.57], [4.2, 8.91, 47.56], [2.01, 8.0, 47.56], [0.77, 8.92, 45.56], [5.25, 8.16, 45.56], [4.2, 8.91, 43.56], [2.01, 8.0, 43.56], [0.77, 8.92, 41.56], [5.25, 8.16, 41.56], [4.2, 8.91, 39.56], [2.01, 8.0, 39.56], [0.77, 8.92, 37.56], [5.25, 8.16, 37.56], [4.21, 8.91, 35.55], [2.0, 8.02, 35.52], [0.8, 8.95, 33.45], [5.29, 8.15, 33.56], [4.32, 8.9, 31.52], [2.1, 7.93, 31.45], [2.74, 2.56, 53.17], [0.49, 1.68, 53.73], [6.49, 2.32, 51.6], [4.29, 1.42, 51.58], [3.06, 2.34, 49.54], [0.65, 1.58, 49.57], [6.5, 2.32, 47.56], [4.3, 1.41, 47.56], [3.07, 2.33, 45.56], [0.67, 1.57, 45.56], [6.5, 2.32, 43.56], [4.3, 1.41, 43.56], [3.07, 2.33, 41.56], [0.67, 1.57, 41.56], [6.5, 2.32, 39.56], [4.3, 1.41, 39.56], [3.07, 2.33, 37.56], [0.67, 1.57, 37.56], [6.48, 2.34, 35.61], [4.29, 1.42, 35.55], [3.04, 2.28, 33.51], [0.65, 1.57, 33.69], [6.54, 2.46, 31.76], [4.37, 1.45, 31.5]], "relaxed_positions_A": [[1.72, 1.01, 6.75], [0.0, 8.01, 6.79], [1.72, 3.1, 7.8], [0.0, 0.05, 7.67], [1.72, 6.94, 7.77], [0.0, 1.98, 8.81], [1.72, 8.99, 8.85], [1.72, 4.05, 10.05], [6.88, 6.85, 10.13], [1.72, 1.83, 11.13], [0.0, 4.95, 11.16], [1.72, 8.05, 11.17], [0.0, 3.03, 12.16], [1.72, 5.83, 12.26], [1.72, 0.89, 13.45], [0.0, 7.97, 13.55], [1.72, 3.09, 14.51], [0.0, 0.0, 14.56], [1.72, 6.79, 14.61], [0.0, 1.91, 15.57], [1.72, 8.99, 15.67], [1.72, 4.05, 16.85], [0.0, 6.85, 16.95], [1.72, 1.85, 17.91], [0.0, 4.94, 17.96], [1.72, 8.04, 18.01], [0.0, 3.03, 18.97], [1.72, 5.83, 19.07], [1.72, 0.89, 20.26], [0.0, 7.97, 20.36], [1.72, 3.09, 21.31], [0.0, 0.0, 21.37], [1.72, 6.79, 21.42], [0.0, 1.91, 22.38], [1.72, 8.99, 22.47], [1.72, 4.05, 23.66], [0.0, 6.85, 23.76], [1.74, 1.86, 25.5], [0.01, 4.93, 24.69], [1.72, 8.03, 24.73], [6.71, 3.06, 25.75], [1.7, 5.78, 25.83], [1.57, 1.83, 27.66], [6.83, 7.72, 27.34], [1.99, 3.12, 29.34], [6.87, 9.87, 28.7], [1.71, 6.52, 28.01], [0.67, 1.75, 30.34], [1.44, 8.22, 29.97], [5.16, 1.01, 6.75], [3.44, 8.01, 6.79], [5.16, 3.1, 7.8], [3.44, 0.05, 7.67], [5.16, 6.94, 7.77], [3.44, 1.98, 8.81], [5.16, 8.99, 8.85], [5.16, 4.05, 10.05], [3.44, 6.85, 10.13], [5.16, 1.83, 11.13], [3.44, 4.95, 11.16], [5.16, 8.05, 11.17], [3.44, 3.03, 12.16], [5.16, 5.83, 12.26], [5.16, 0.89, 13.45], [3.44, 7.97, 13.55], [5.16, 3.09, 14.51], [3.44, 0.0, 14.56], [5.16, 6.79, 14.61], [3.44, 1.91, 15.57], [5.16, 8.99, 15.67], [5.16, 4.05, 16.85], [3.44, 6.85, 16.95], [5.16, 1.85, 17.91], [3.44, 4.94, 17.96], [5.16, 8.04, 18.01], [3.44, 3.03, 18.97], [5.16, 5.83, 19.07], [5.16, 0.89, 20.26], [3.44, 7.97, 20.36], [5.16, 3.09, 21.31], [3.44, 0.0, 21.37], [5.16, 6.79, 21.42], [3.44, 1.91, 22.38], [5.16, 8.99, 22.47], [5.16, 4.05, 23.66], [3.44, 6.85, 23.76], [5.14, 1.8, 24.43], [3.43, 4.94, 24.73], [5.17, 7.95, 25.09], [3.63, 3.13, 25.88], [5.18, 5.76, 25.87], [5.11, 0.9, 27.18], [3.48, 7.7, 27.17], [5.28, 3.03, 27.58], [3.38, 9.79, 28.27], [5.15, 6.66, 28.38], [3.9, 1.88, 29.95], [4.92, 8.64, 29.74], [5.04, 5.84, 53.12], [2.79, 4.97, 53.68], [1.91, 5.61, 51.55], [6.59, 4.71, 51.53], [5.36, 5.62, 49.49], [2.95, 4.86, 49.52], [1.92, 5.6, 47.51], [6.6, 4.69, 47.51], [5.37, 5.61, 45.51], [2.97, 4.85, 45.51], [1.92, 5.6, 43.51], [6.6, 4.69, 43.51], [5.37, 5.61, 41.51], [2.97, 4.85, 41.51], [1.92, 5.6, 39.51], [6.6, 4.69, 39.51], [5.37, 5.61, 37.51], [2.97, 4.85, 37.51], [1.9, 5.62, 35.56], [6.57, 4.72, 35.47], [5.39, 5.62, 33.4], [3.0, 4.82, 33.6], [1.62, 5.7, 31.97], [6.5, 4.8, 31.26], [0.45, 9.14, 53.12], [5.08, 8.26, 53.68], [4.2, 8.9, 51.55], [2.0, 8.0, 51.53], [0.77, 8.91, 49.49], [5.24, 8.15, 49.52], [4.21, 8.9, 47.51], [2.01, 7.99, 47.51], [0.78, 8.91, 45.51], [5.26, 8.15, 45.51], [4.21, 8.9, 43.51], [2.01, 7.99, 43.51], [0.78, 8.91, 41.51], [5.26, 8.15, 41.51], [4.21, 8.9, 39.51], [2.01, 7.99, 39.51], [0.78, 8.91, 37.51], [5.26, 8.15, 37.51], [4.22, 8.9, 35.5], [2.01, 8.01, 35.47], [0.8, 8.92, 33.42], [5.28, 8.14, 33.49], [4.3, 8.93, 31.47], [2.08, 7.94, 31.38], [2.75, 2.55, 53.12], [0.5, 1.67, 53.68], [6.5, 2.31, 51.55], [4.29, 1.41, 51.53], [3.06, 2.33, 49.49], [0.66, 1.57, 49.52], [6.5, 2.31, 47.51], [4.31, 1.4, 47.51], [3.07, 2.32, 45.51], [0.68, 1.56, 45.51], [6.5, 2.31, 43.51], [4.31, 1.4, 43.51], [3.07, 2.32, 41.51], [0.68, 1.56, 41.51], [6.5, 2.31, 39.51], [4.31, 1.4, 39.51], [3.07, 2.32, 37.51], [0.68, 1.56, 37.51], [6.48, 2.33, 35.56], [4.29, 1.41, 35.48], [3.04, 2.28, 33.44], [0.66, 1.55, 33.64], [6.54, 2.43, 31.71], [4.38, 1.46, 31.43]], "largest_force_eV_per_A": 0.051}, "notes_on_the_results": {"warnings": ["The joined cell has rearranged, moving an atom of O in Pb₃O₄ by 1.3 Å, and another search could end elsewhere."]}, "run_times": ["structure search with the learned potential PET-MAD and D3 (170 atoms): 306 s on 16 vCPUs (AMD EPYC).", "r²SCAN+rVV10 potentials and edges of a bulk crystal in our DFT code, 2 runs (4 to 14 atoms): 5 to 8 s each on 16 vCPUs (AMD EPYC).", "HSE06 band edges of a bulk crystal in our DFT code, 2 runs (4 to 14 atoms): 8 to 11 s each on 16 vCPUs (AMD EPYC, Intel Xeon).", "r²SCAN+rVV10 relaxation of a slab in our DFT code, 5 runs (72 to 170 atoms): 56 to 1,182 s each on 16 vCPUs (Intel Xeon).", "r²SCAN+rVV10 single point of a slab in our DFT code, 5 runs (72 to 170 atoms): 34 to 422 s each on 16 vCPUs (AMD EPYC, Intel Xeon)."]}